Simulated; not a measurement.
{"property": "how strain changes a point defect's energies", "host": "α-Al2O3", "formula": "Al2O3", "defect": "Ca on a site of Al paired with an interstitial Cu", "symbol": "Ca_Al–Cu_i", "method": "Plane-wave PAW DFT in our DFT code, in a supercell of 190 sites with one k-point away from Γ, Gaussian smearing of 0.01 eV and no symmetry, at 0 K and without vibrations, dispersion or spin–orbit coupling. Each charge starts from its own lowest site, structure and spin, which a search of many sites, rebonded shapes and random moves had found in r²SCAN and HSE06, without strain and with an older build. HSE06 relaxed the atoms to 0.005 eV/Å without strain, and to 0.01 at each strain of the series. DD-r²SCAN and r²SCAN each moved the atoms again, without strain. Each method has its own lattice and elastic constants, and its cutoff's middle is 510 eV in HSE06, 570 eV in DD-r²SCAN and 570 eV in r²SCAN. DD-r²SCAN is a dielectric-dependent global hybrid on r²SCAN, whose 32.2% of exact exchange is the inverse of r²SCAN's optical permittivity. G₀W₀ gives only the slope of the host's gap, on r²SCAN's orbitals and lattice and among 4×4×4 k-points. Each relaxed cell was searched for lower electronic states, with an open shell's net spin held. A strained one starts from the unstrained structure and magnetic order, so another form may come lower under strain. Dipoles come from the stress less the perfect supercell's, averaged over the defect's own symmetry. Charged formation energies have Kumagai and Oba's correction, with r²SCAN's static permittivity and its slope in the strain. Their dipoles take the band edge's own slope, in place of the program's estimated offset.", "known_error": "Against measurements, and as a share of their mean size, HSE06 missed the volumes of 12 dopants in Si, Ge, GaAs and diamond by 20% on average, the pressure shifts of 16 levels in Si, Ge, GaAs and InP by 19%, and the traceless dipoles of 6 defects in Si and diamond by 26%, with every clear sign right. Most of those levels' shifts are largely the band's own. No other host was checked, and so no oxide or nitride.", "definitions": "Strain and stress are positive in tension. The conventional cell's a lies along x and its b in the plane of x and y, and tensors are listed as xx, yy, zz, yz, xz and xy. The elastic dipole is minus the formation energy's slope in the strain, with the atoms' chemical potentials fixed. The relaxation volume is that energy's slope in the pressure, where 1 Å³ is 6.24 meV/GPa. It's the crystal's change of volume at a fixed number of sites. An atom's listed neighbours are only its nearest, and may leave out bonds that are over about a tenth longer. A charged defect's values depend on where its electrons go, and have the Fermi level tied to the valence band's top unless they name the conduction band. Where a strain splits either edge, dipoles and slopes take its mean, while the series takes the highest valence state and the lowest conduction one. Under biaxial strain the crystal is a film on the named plane with a free face, and under uniaxial stress a bar along the named direction with free sides, both by linear elasticity. Slopes are for the printed orientation under each equivalent plane or direction. The series takes at each sign the one that lowers the energy most, as if the defect could turn. Each charge is oriented and turned by itself, so the difference of two charges' printed slopes needn't be a level's. The values hold only for the printed form and its copies under the host's symmetry. Any form on an unlike site or along an unlike bond wasn't strained, though it can lie close in energy and have slopes of the other sign.", "notes": ["By the search it can also take the charge -2 and +3, at which it wasn't strained.", "All the methods share a supercell and k-point that needn't have the host's symmetry. Where an unpaired electron has nearly equal orbitals to choose from, that can pick one or turn the dipole."], "host_crystal": {"space_group": "R-3c", "a_b_c_Å": {"HSE06": [4.753, 4.753, 12.98], "DD-r²SCAN": [4.719, 4.719, 12.89], "r²SCAN": [4.759, 4.759, 12.996]}, "volume_per_atom_Å3": {"HSE06": 8.46, "DD-r²SCAN": 8.29, "r²SCAN": 8.5}, "bulk_modulus_GPa": {"HSE06": 258, "DD-r²SCAN": 277, "r²SCAN": 255}, "elastic_constants_in_HSE06_GPa": {"C11": 500, "C12": 166, "C13": 121, "C14": 21, "C24": -21, "C33": 503, "C44": 150, "C56": 21, "C66": 167}, "band_gap_eV": {"HSE06": 8.17, "DD-r²SCAN": 10.51, "r²SCAN": 7.15}, "gap_under_pressure_meV_per_GPa": {"HSE06": 51.3, "DD-r²SCAN": 50.2, "r²SCAN": 49.6, "G₀W₀": 56.8}, "dipole_to_add_per_unit_charge_for_the_conduction_band_in_HSE06_eV": [17.6, 17.6, 5.3, 0.0, 0.0, 0.0]}, "states": [{"charge": 2, "net_spin_μB": 2, "structure_in_HSE06": {"point_group_within_0.04_Å": "1", "in_words": "One Ca has 3 O at 2.05 to 2.09 Å, 3 O at 2.27 to 2.33 Å and 4 Al at 2.85 to 2.88 Å, and lies 0.28 Å from a site of Al, which in the perfect crystal has 6 neighbours at a mean 1.91 Å. One Cu lies between the sites, with 6 O at 1.86 to 1.92 Å and 2 Al at 2.27 to 2.30 Å. The host's other largest moves are Al by 0.37 Å, Al by 0.36 Å, O by 0.34 Å and O by 0.33 Å. The largest moments, in μB, are 1.02 on Cu, 0.17 on O, 0.15 on O and 0.15 on O.", "nearest_atoms_Å": ["Cu -1.20 0.70 1.35", "Ca 1.20 -0.70 -1.35", "O 0.34 0.70 0.30", "O -0.44 -0.68 2.44", "O -2.03 -0.64 0.26", "O -0.38 2.05 2.44", "O -2.78 0.73 2.44", "O -1.96 2.09 0.26", "O 2.07 -2.46 -1.96", "O 2.26 0.97 -1.96", "O -0.74 -0.51 -2.09", "Al -1.19 0.69 3.62", "O 0.47 -2.00 0.37", "O 2.72 -0.62 0.35", "Al -1.27 0.74 -0.95", "Al 1.21 -3.44 -0.57", "Al 1.29 -0.71 1.53", "Al 3.59 0.72 -0.59"]}, "Bader_charges_and_volumes_in_HSE06": "Ca +1.54 e and 9.6 Å³; Cu +1.36 e and 6.5 Å³; the perfect host's Al +2.59 e and 3.1 Å³; the perfect host's O -1.72 e and 12.0 Å³", "elastic_dipole_eV": {"HSE06": [32.3, 30.2, 57.0, -0.5, 0.2, 0.2], "DD-r²SCAN": [33.7, 31.7, 59.3, -0.5, 0.2, 0.1], "r²SCAN": [32.4, 30.5, 56.5, -0.4, 0.1, 0.2]}, "relaxation_volume_Å3": {"HSE06": 25.1, "DD-r²SCAN": 24.4, "r²SCAN": 25.3}, "relaxation_volume_with_the_Fermi_level_at_the_conduction_band_Å3": {"HSE06": 41.6, "DD-r²SCAN": 40.5, "r²SCAN": 41.2}, "slopes_of_the_formation_energy": {"meV_per_%_of_biaxial_strain": {"(0 0 1)": {"HSE06": -350, "DD-r²SCAN": -368, "r²SCAN": -362}}, "meV_per_%_of_strain_under_uniaxial_stress": {"[1 0 0]": {"HSE06": -137, "DD-r²SCAN": -144, "r²SCAN": -141}, "[0 1 0]": {"HSE06": -113, "DD-r²SCAN": -121, "r²SCAN": -119}, "[1 1 0]": {"HSE06": -118, "DD-r²SCAN": -124, "r²SCAN": -124}}}}, {"charge": 1, "net_spin_μB": 1, "structure_in_HSE06": {"point_group_within_0.04_Å": "1", "in_words": "One Ca has 3 O at 2.06 to 2.08 Å, 3 O at 2.27 to 2.31 Å and 4 Al at 2.85 to 2.88 Å, and lies 0.25 Å from a site of Al, which in the perfect crystal has 6 neighbours at a mean 1.91 Å. One Cu lies between the sites, with 6 O at 1.86 to 2.03 Å and 2 Al at 2.23 to 2.27 Å. The host's other largest moves are Al by 0.33 Å, O by 0.33 Å, Al by 0.33 Å and O by 0.33 Å. The largest moments, in μB, are 0.70 on Cu and 0.10 on O.", "nearest_atoms_Å": ["Cu -1.20 0.70 1.34", "Ca 1.20 -0.70 -1.34", "O 0.35 0.68 0.31", "O -2.77 0.74 2.41", "O -0.41 -0.77 2.48", "O -1.96 2.17 0.19", "O -2.09 -0.71 0.19", "O -0.30 2.11 2.49", "O 2.07 -2.45 -1.97", "O 2.27 0.96 -1.97", "O -0.74 -0.53 -2.09", "Al -1.15 0.68 3.57", "O 0.47 -2.02 0.35", "Al -1.27 0.72 -0.92", "O 2.73 -0.63 0.34", "Al 1.26 -0.72 1.53", "Al 1.21 -3.45 -0.58", "Al 3.59 0.71 -0.59"]}, "Bader_charges_and_volumes_in_HSE06": "Ca +1.54 e and 9.5 Å³; Cu +1.10 e and 7.1 Å³", "elastic_dipole_eV": {"HSE06": [31.4, 33.2, 47.8, 0.4, 2.4, 0.3], "DD-r²SCAN": [33.2, 35.0, 50.0, 0.3, 2.3, 0.2], "r²SCAN": [31.5, 33.4, 47.1, 0.4, 2.6, 0.3]}, "relaxation_volume_Å3": {"HSE06": 23.5, "DD-r²SCAN": 23.0, "r²SCAN": 23.6}, "relaxation_volume_with_the_Fermi_level_at_the_conduction_band_Å3": {"HSE06": 31.7, "DD-r²SCAN": 31.1, "r²SCAN": 31.6}, "slopes_of_the_formation_energy": {"meV_per_%_of_biaxial_strain": {"(0 0 1)": {"HSE06": -415, "DD-r²SCAN": -442, "r²SCAN": -426}}, "meV_per_%_of_strain_under_uniaxial_stress": {"[1 0 0]": {"HSE06": -133, "DD-r²SCAN": -144, "r²SCAN": -137}, "[0 1 0]": {"HSE06": -153, "DD-r²SCAN": -164, "r²SCAN": -158}, "[1 1 0]": {"HSE06": -151, "DD-r²SCAN": -160, "r²SCAN": -156}}}}, {"charge": 0, "net_spin_μB": 0, "structure_in_HSE06": {"point_group_within_0.1_Å": "3", "in_words": "One Ca has 3 O at 2.05 Å, 3 O at 2.38 Å, 1 Al at 2.73 Å and 3 Al at 2.94 Å, and lies 0.48 Å from a site of Al, which in the perfect crystal has 6 neighbours at a mean 1.91 Å. One Cu lies between the sites, with 6 O at 2.01 to 2.11 Å and 2 Al at 2.18 to 2.27 Å. The host's other largest moves are Al by 0.39 Å, O by 0.36 Å, O by 0.36 Å and O by 0.36 Å.", "nearest_atoms_Å": ["Ca 0.00 0.00 -2.46", "Cu 0.00 0.00 2.45", "O -0.96 -1.47 1.46", "O 1.75 -0.09 1.46", "O -0.79 1.56 1.46", "O -1.11 1.68 -2.85", "O 2.01 0.12 -2.85", "O -0.90 -1.80 -2.85", "O -1.68 0.08 3.74", "O 0.77 -1.49 3.74", "O 0.91 1.41 3.74", "Al 0.00 0.00 0.27", "Al 0.00 0.00 4.72", "O 0.78 1.34 -0.64", "O 0.77 -1.34 -0.64", "O -1.55 0.01 -0.64", "Al 2.42 1.38 -1.50", "Al -2.40 1.41 -1.50", "Al -0.02 -2.78 -1.50"]}, "Bader_charges_and_volumes_in_HSE06": "Ca +1.53 e and 9.6 Å³; Cu +0.55 e and 8.4 Å³", "elastic_dipole_eV": {"HSE06": [37.6, 37.6, 32.2, 0.0, 0.0, 0.0], "DD-r²SCAN": [39.6, 39.6, 33.2, 0.0, 0.0, 0.0], "r²SCAN": [38.1, 38.1, 31.3, 0.0, 0.0, 0.0]}, "relaxation_volume_Å3": {"HSE06": 22.2, "DD-r²SCAN": 21.6, "r²SCAN": 22.4}, "slopes_of_the_formation_energy": {"meV_per_%_of_biaxial_strain": {"(0 0 1)": {"HSE06": -597, "DD-r²SCAN": -632, "r²SCAN": -614}}, "meV_per_%_of_strain_under_uniaxial_stress": {"[1 0 0], [0 1 0], [1 1 0]": {"HSE06": -209, "DD-r²SCAN": -223, "r²SCAN": -217}}}}], "levels": [{"transition": "(+2/+1)", "above_the_valence_band_eV": {"HSE06": 1.18, "DD-r²SCAN": 2.05, "r²SCAN": 0.85}, "growth_of_its_distance_from_the_valence_band_meV_per_GPa": {"HSE06": -10, "DD-r²SCAN": -9, "r²SCAN": -11}, "growth_of_its_distance_from_the_conduction_band_meV_per_GPa": {"HSE06": 61, "DD-r²SCAN": 59, "r²SCAN": 60}}, {"transition": "(+1/0)", "above_the_valence_band_eV": {"HSE06": 3.15, "DD-r²SCAN": 4.45, "r²SCAN": 2.39}, "growth_of_its_distance_from_the_valence_band_meV_per_GPa": {"HSE06": -8, "DD-r²SCAN": -9, "r²SCAN": -8}, "growth_of_its_distance_from_the_conduction_band_meV_per_GPa": {"HSE06": 60, "DD-r²SCAN": 59, "r²SCAN": 57}}], "agreement_of_the_methods": "Each of the defect's volumes and slopes has 3 methods. Of the 19 that aren't close to zero, they agree on every sign, and their range is a median 5% of the largest size. They agree on the order of the charges' volumes. With r²SCAN in VASP at 600 eV, on the same lattice, elastic constants and k-points, the relaxation volume of the charge 0 is 22.5 Å³ against 22.4, which differs by 1% of the host's volume per atom. Its dipole's components change by up to 0.2 eV and its principal values by 0.2, of at most 38.1.", "series_in_HSE06": {"hydrostatic_pressure": {"volume_change_%": [-1.5, 0.0, 1.5], "pressure_GPa": [3.99, 0.0, -3.74], "band_gap_eV": [8.369, 8.17, 7.973], "charge_+2": {"change_in_formation_energy_meV": [611, 0, -598], "the_same_at_the_conduction_band_meV": [1009, 0, -992], "mean_distance_from_Ca_to_its_5_nearest_O_Å": [2.141, 2.152, 2.163], "mean_distance_from_Cu_to_its_6_nearest_O_Å": [1.903, 1.909, 1.915]}, "charge_+1": {"change_in_formation_energy_meV": [574, 0, -560], "the_same_at_the_conduction_band_meV": [773, 0, -757], "mean_distance_from_Ca_to_its_5_nearest_O_Å": [2.141, 2.151, 2.162], "mean_distance_from_Cu_to_its_6_nearest_O_Å": [1.967, 1.974, 1.982]}, "charge_0": {"change_in_formation_energy_meV": [541, 0, -529], "mean_distance_from_Ca_to_its_3_nearest_O_Å": [2.04, 2.05, 2.06], "mean_distance_from_Cu_to_its_6_nearest_O_Å": [2.054, 2.063, 2.073]}, "(+2/+1)_above_the_valence_band_eV": [1.139, 1.176, 1.214], "(+1/0)_above_the_valence_band_eV": [3.114, 3.176]}, "biaxial_strain_on_(0 0 1)": {"strain_%": [-2.0, -1.0, 0.0, 1.0, 2.0], "stress_GPa": [-13.01, -6.29, 0.0, 5.88, 11.37], "volume_change_per_unit_strain": 1.52, "band_gap_eV": [8.594, 8.408, 8.17, 7.843, 7.519], "rise_of_the_valence_top_beyond_its_mean_slope_meV": [222, 88, 0, -2, -6], "charge_+2": {"change_in_formation_energy_meV": [1177, 534, 0, -345, -679], "the_same_at_the_conduction_band_meV": [2025, 1010, 0, -999, -1981], "mean_distance_from_Ca_to_its_5_nearest_O_Å": [2.122, 2.137, 2.152, 2.168, 2.184], "mean_distance_from_Cu_to_its_6_nearest_O_Å": [1.894, 1.901, 1.909, 1.917, 1.925]}, "charge_+1": {"change_in_formation_energy_meV": [1085, 511, 0, -409, -804], "the_same_at_the_conduction_band_meV": [1509, 749, 0, -736, -1455], "mean_distance_from_Ca_to_its_5_nearest_O_Å": [2.121, 2.136, 2.151, 2.166, 2.182], "mean_distance_from_Cu_to_its_6_nearest_O_Å": [1.957, 1.966, 1.974, 1.984, 1.993]}, "charge_0": {"change_in_formation_energy_meV": [1213, 602, 0, -593, -1177], "mean_distance_from_Ca_to_its_3_nearest_O_Å": [2.026, 2.038, 2.05, 2.063, 2.076], "mean_distance_from_Cu_to_its_6_nearest_O_Å": [2.039, 2.051, 2.063, 2.076, 2.092]}, "(+2/+1)_above_the_valence_band_eV": [1.085, 1.154, 1.176, 1.112, 1.051]}, "uniaxial_stress_along_[1 0 0]_unless_another_is_named": {"strain_%": [-1.0, 0.0, 1.0], "stress_GPa": [-4.3, 0.0, 4.23], "volume_change_per_unit_strain": 0.53, "band_gap_eV": [8.242, 8.17, 8.053], "rise_of_the_valence_top_beyond_its_mean_slope_meV": [40, 0, 0], "charge_+2": {"direction": ["[0 1 0]", null, "[1 0 0]"], "change_in_formation_energy_meV": [193, 0, -139], "the_same_at_the_conduction_band_meV": [337, 0, -373], "mean_distance_from_Ca_to_its_5_nearest_O_Å": [2.149, 2.152, 2.16], "mean_distance_from_Cu_to_its_6_nearest_O_Å": [1.906, 1.909, 1.911]}, "charge_+1": {"direction": ["[1 0 0]", null, "[0 1 0]"], "change_in_formation_energy_meV": [173, 0, -160], "the_same_at_the_conduction_band_meV": [245, 0, -277], "mean_distance_from_Ca_to_its_5_nearest_O_Å": [2.144, 2.151, 2.155], "mean_distance_from_Cu_to_its_6_nearest_O_Å": [1.972, 1.974, 1.978]}, "charge_0": {"change_in_formation_energy_meV": [207, 0, -213], "mean_distance_from_Ca_to_its_3_nearest_O_Å": [2.046, 2.05, 2.054], "mean_distance_from_Cu_to_its_6_nearest_O_Å": [2.059, 2.063, 2.068]}, "(+2/+1)_above_the_valence_band_eV": [1.156, 1.176, 1.156]}}, "run_times": ["HSE06 relaxation and search for lower states of the perfect supercell, in our DFT code (190 atoms): 35 s on one H200.", "HSE06 relaxation and search for lower states, in our DFT code, 3 runs (191 atoms): 28 to 35 s each on one H100.", "HSE06 relaxations and searches for lower states under strain of the perfect supercell, in our DFT code (190 atoms): 43 s on one H100.", "HSE06 relaxations and searches for lower states under strain of the perfect supercell, in our DFT code, 3 runs (190 atoms): 38 to 74 s each on one H200.", "HSE06 relaxations and searches for lower states under strain, in our DFT code, 3 runs (191 atoms): 164 to 206 s each on one H100.", "DD-r²SCAN relaxation and search for lower states of the perfect supercell, in our DFT code (190 atoms): 36 s on one H200.", "DD-r²SCAN relaxation and search for lower states, in our DFT code, 3 runs (191 atoms): 39 to 59 s each on one H100.", "r²SCAN relaxation and search for lower states of the perfect supercell, in our DFT code (190 atoms): 118 s on 8 vCPUs (AMD EPYC).", "r²SCAN relaxation and search for lower states, in our DFT code, 3 runs (191 atoms): 198 to 389 s each on 8 vCPUs (AMD EPYC 9755)."]}